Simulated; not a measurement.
{"material": "amorphous Si₂₀Se₆₁.₆Te₁₈.₄", "family": "chalcogenide glasses", "design": {"Ge": 0, "As": 0, "Sb": 0, "Si": 20, "Ga": 0, "chalcogens": {"Se": 77, "Te": 23}}, "nominal_atomic_percent": {"Si": 20, "Se": 61.6, "Te": 18.4}, "method": "One small cell of this glass, which a learned potential quenched from the melt. r²SCAN-D3 in the DFT code relaxed the atoms without spin, in a cell whose volume the potential had set, and HSE06 was run on the result. A gap lies between a cell's highest filled and lowest empty levels at Γ. The gap without tail states leaves about four orbitals per hundred atoms out of each band. The formation energy is from the elements' crystals, with no correction. The quench is many orders of magnitude faster than any real melt's, and the glass has no hydrogen or pores, so a deposited film may be denser or lighter. This composition may crystallise or unmix when it is really melted. In tests r²SCAN-D3 lowered the potential's resting cells by 20 to 75 meV/atom, so the potential's structures are approximate.", "check_against_measurements": "None of these values has been checked against measurements.", "atoms_in_the_cell": {"Se": 50, "Si": 16, "Te": 15}, "shows_crystalline_order": false, "formation_energy_ev_per_atom": -0.196, "r2scan_gap_ev": 1.109, "r2scan_gap_without_tail_states_ev": 1.589, "hse06_gap_ev": 1.657, "hse06_gap_without_tail_states_ev": 2.143, "relaxation": {"converged": true, "steps": 28, "energy_change_ev": -2.996, "largest_force_left_ev_per_angstrom": 0.026}, "structure_from_the_learned_potential": {"cubic_cell_side_angstrom": 13.945, "positions_angstrom": {"Se": [[4.185, 0.532, 8.256], [10.48, 10.644, 6.937], [7.455, 11.572, 4.781], [13.447, 5.799, 6.133], [10.51, 5.752, 12.328], [10.924, 8.704, 0.723], [12.591, 1.235, 10.653], [3.375, 11.452, 10.371], [3.812, 1.427, 11.619], [10.047, 0.856, 2.659], [5.062, 4.487, 1.96], [4.29, 10.575, 1.307], [8.896, 8.401, 4.217], [3.886, 10.969, 6.758], [11.667, 4.545, 9.252], [1.272, 5.938, 9.502], [12.252, 8.016, 8.783], [8.059, 10.514, 1.176], [0.061, 2.956, 3.909], [12.392, 5.358, 1.594], [6.375, 13.751, 2.058], [7.548, 5.904, 10.081], [8.341, 1.651, 13.245], [13.488, 2.092, 7.217], [9.661, 12.754, 10.993], [12.23, 13.473, 5.385], [4.392, 5.662, 11.635], [13.731, 7.669, 12.853], [3.722, 7.346, 6.567], [5.911, 9.191, 11.318], [7.236, 7.183, 13.727], [13.719, 11.385, 9.256], [0.947, 12.959, 7.922], [7.346, 9.156, 7.667], [10.97, 11.152, 3.098], [13.437, 13.898, 1.8], [4.824, 2.231, 13.6], [1.872, 0.087, 5.391], [2.767, 3.78, 6.505], [10.788, 2.645, 4.062], [12.932, 11.396, 12.826], [4.179, 9.332, 9.697], [1.99, 6.136, 3.455], [6.041, 12.586, 12.711], [0.384, 10.108, 1.847], [5.439, 5.129, 4.261], [1.995, 4.715, 13.939], [13.809, 10.025, 5.245], [1.264, 3.665, 10.263], [2.323, 12.768, 13.941]], "Si": [[12.995, 9.464, 0.095], [3.371, 5.558, 5.178], [13.203, 5.985, 8.412], [8.577, 9.918, 5.898], [2.786, 4.465, 2.118], [6.273, 6.958, 11.662], [11.706, 13.291, 3.181], [0.54, 3.764, 6.015], [6.414, 0.583, 13.852], [6.192, 11.797, 0.888], [13.266, 2.953, 9.314], [11.86, 11.231, 5.204], [7.419, 9.854, 3.265], [0.243, 12.043, 0.67], [3.146, 12.435, 8.337], [11.869, 6.8, 13.842]], "Te": [[0.265, 9.333, 7.798], [2.366, 2.175, 3.132], [8.702, 4.086, 4.343], [7.671, 0.715, 6.323], [7.932, 3.389, 6.903], [8.658, 5.098, 0.014], [5.523, 4.391, 9.689], [5.159, 8.788, 2.937], [6.592, 13.723, 8.662], [3.728, 12.546, 4.735], [13.604, 3.654, 0.12], [6.292, 7.071, 6.508], [9.936, 13.603, 13.409], [1.486, 0.727, 12.408], [10.344, 0.746, 9.499]]}}, "structure_relaxed_by_dft": {"cubic_cell_side_angstrom": 13.945, "positions_angstrom": {"Se": [[3.821, 0.503, 8.736], [10.169, 10.609, 6.985], [7.427, 11.474, 4.632], [13.638, 5.666, 6.272], [10.723, 5.784, 12.267], [10.983, 8.767, 0.703], [12.858, 0.734, 10.361], [3.082, 11.231, 10.315], [3.893, 1.729, 11.847], [9.769, 0.494, 2.824], [5.355, 4.908, 2.174], [4.254, 10.496, 1.087], [8.75, 8.285, 4.048], [4.779, 11.286, 6.886], [11.696, 4.025, 9.134], [0.733, 5.901, 10.06], [11.791, 7.617, 8.625], [7.997, 10.645, 1.051], [0.289, 3.063, 3.891], [12.721, 5.735, 1.542], [6.133, 13.736, 2.229], [7.954, 5.789, 9.913], [8.182, 1.8, 13.399], [0.148, 1.907, 7.167], [9.519, 12.895, 10.968], [12.167, 13.4, 5.589], [4.635, 5.439, 11.027], [13.745, 8.058, 12.621], [3.375, 7.732, 6.557], [5.879, 9.08, 10.911], [7.271, 7.422, 13.25], [13.053, 11.126, 9.239], [1.191, 12.48, 7.252], [7.367, 9.049, 7.635], [11.033, 11.139, 3.164], [13.462, 0.079, 2.097], [4.842, 2.481, 13.894], [2.245, 13.56, 5.374], [3.126, 3.948, 6.336], [10.358, 2.72, 3.445], [12.645, 11.764, 13.019], [3.669, 9.002, 9.964], [2.113, 6.3, 3.423], [5.871, 12.811, 12.81], [0.514, 10.268, 1.669], [5.681, 5.86, 4.454], [2.356, 5.214, 13.932], [13.343, 9.643, 5.388], [1.405, 3.62, 10.143], [2.203, 13.0, 13.901]], "Si": [[12.95, 9.705, 0.029], [3.482, 5.919, 5.187], [13.038, 5.737, 8.48], [8.432, 9.779, 5.763], [3.082, 4.69, 2.103], [6.379, 6.859, 11.24], [11.678, 13.31, 3.365], [0.883, 3.723, 6.009], [6.307, 0.712, 0.143], [6.06, 11.85, 0.913], [13.475, 2.606, 9.239], [11.665, 11.181, 5.356], [7.351, 9.812, 3.068], [0.179, 12.317, 0.739], [3.242, 12.267, 8.246], [12.033, 6.975, 13.71]], "Te": [[13.763, 9.241, 7.971], [2.475, 2.356, 2.827], [8.217, 3.543, 4.495], [7.58, 0.302, 7.14], [8.544, 2.938, 7.179], [8.788, 5.482, 13.88], [6.077, 4.201, 9.166], [5.066, 8.767, 2.835], [6.229, 0.026, 9.462], [3.516, 11.504, 4.642], [0.083, 4.09, 0.106], [5.739, 7.063, 7.407], [9.908, 13.879, 13.286], [1.541, 1.166, 12.519], [10.519, 0.484, 9.185]]}}, "run_times": ["a learned potential's quench at 0.5 K/ps in LAMMPS, 4 melts to a run, 4 runs (399 to 401 atoms): 4,323 to 6,240 s each on 4 vCPUs (AMD EPYC).", "a learned potential's quench of 6 small cells in LAMMPS (81 atoms): 322 s on 4 vCPUs (AMD EPYC).", "r²SCAN-D3 relaxation, 6 runs (79 to 81 atoms): 148 to 479 s each on 16 vCPUs (Intel Xeon).", "r²SCAN-D3 single point, 6 runs (79 to 81 atoms): 9 to 21 s each on 16 vCPUs (Intel Xeon).", "HSE06 single point, 6 runs (79 to 81 atoms): 41 to 73 s each on 16 vCPUs (Intel Xeon)."]}